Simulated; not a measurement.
{"series": "Interstitials diffusing along the Σ13 (31-40) twin boundary of TaN (WC type)", "what_changes": "the moving element", "about": "These values are gathered from the members' own records, and the series may have further members that aren't given here. A pair of members is compared in the methods that have both. The methods disagree on it if two put it in opposite orders, each by more than any stated margin, and it's otherwise too close to tell if one is within that margin. Signs are counted likewise. A percentage is null where the mean size is within the margin. Agreement between methods doesn't show that they're right.", "quantities": [{"quantity": "migration barrier in the easiest direction, in eV", "methods_and_checks": ["r²SCAN forms and saddles in the DFT code, from a learned potential's search, with the other methods as single points on those structures, scaled to their own lattices. They're at 0 K, with one defect in a small periodic cell. Each migration barrier counts from the lowest state in its own cell, so a boundary that binds the mover can have a higher one than the crystal and still carry more. A migration barrier leaves out the cost of forming the defect. No antisites were sought. Too few measurements could be compared to pass or fail our migration barriers in conducting compounds. The mean error of r²SCAN was 1.56 eV for 3 loosely measured activation energies of guests in films of TiN (205% of their size, with all of ours too high). Such measurements disagree widely, and a film may have open gaps between its grains."], "members": [{"member": "the N interstitial", "r²SCAN": 1.92, "PBEsol": 1.84, "RPBE": 1.7}, {"member": "O as an interstitial, or on a site beside an interstitial N atom", "r²SCAN": 2.4, "PBEsol": 2.21, "RPBE": 2.13}, {"member": "Cu as an interstitial", "r²SCAN": 2.3, "PBEsol": 2.34, "RPBE": 2.15}, {"member": "the Ta interstitial", "note": "For the Ta interstitial, at the boundary: in this narrow cell it can travel through its periodic image, by a closed row of displaced atoms or by leaving a part of itself behind, which is no lone defect's route. Such forms, and the hops whose proposed paths do so, were set aside, though one such form lies 0.49 eV lower in r²SCAN, at the relaxations' settings. ", "r²SCAN": 1.99, "PBEsol": 1.65, "RPBE": 1.82}], "agreement": {"margin": 0.05, "all methods": {"on_each_member's_sign": {"agree": 4, "disagree": 0}, "on_each_pair's_order": {"agree": 4, "disagree": 2}}, "PBEsol against r²SCAN": {"on_each_member's_sign": {"agree": 4, "disagree": 0}, "on_each_pair's_order": {"agree": 4, "disagree": 2}, "mean_difference": -0.142, "mean_absolute_difference_as_percent_of_the_mean_size": 7.5, "mean_absolute_difference_in_changes_between_members_as_percent_of_their_mean_size": 71.4}, "RPBE against r²SCAN": {"on_each_member's_sign": {"agree": 4, "disagree": 0}, "on_each_pair's_order": {"agree": 5, "disagree": 0, "too_close_to_tell": 1}, "mean_difference": -0.202, "mean_absolute_difference_as_percent_of_the_mean_size": 9.4, "mean_absolute_difference_in_changes_between_members_as_percent_of_their_mean_size": 23.4}}}, {"quantity": "segregation energy of the lowest state, in eV (negative where it's bound)", "methods_and_checks": [{"for": ["the N interstitial", "Cu as an interstitial", "the Ta interstitial"], "about": "r²SCAN forms and saddles in the DFT code, from a learned potential's search, with the other methods as single points on those structures, scaled to their own lattices. They're at 0 K, with one defect in a small periodic cell. Each migration barrier counts from the lowest state in its own cell, so a boundary that binds the mover can have a higher one than the crystal and still carry more. A migration barrier leaves out the cost of forming the defect. No antisites were sought. Too few measurements could be compared to pass or fail our migration barriers in conducting compounds. The mean error of r²SCAN was 1.56 eV for 3 loosely measured activation energies of guests in films of TiN (205% of their size, with all of ours too high). Such measurements disagree widely, and a film may have open gaps between its grains. The perfect crystal's energy, from which a segregation energy counts, is corrected to a cell of 432 sites, by r²SCAN's change there, in every method. "}, {"for": ["O as an interstitial, or on a site beside an interstitial N atom"], "about": "r²SCAN forms and saddles in the DFT code, from a learned potential's search, with the other methods as single points on those structures, scaled to their own lattices. They're at 0 K, with one defect in a small periodic cell. Each migration barrier counts from the lowest state in its own cell, so a boundary that binds the mover can have a higher one than the crystal and still carry more. A migration barrier leaves out the cost of forming the defect. No antisites were sought. Too few measurements could be compared to pass or fail our migration barriers in conducting compounds. The mean error of r²SCAN was 1.56 eV for 3 loosely measured activation energies of guests in films of TiN (205% of their size, with all of ours too high). Such measurements disagree widely, and a film may have open gaps between its grains."}], "members": [{"member": "the N interstitial", "r²SCAN": -5.19, "PBEsol": -5.16, "RPBE": -4.64}, {"member": "O as an interstitial, or on a site beside an interstitial N atom", "r²SCAN": -3.7, "PBEsol": -3.65, "RPBE": -3.36}, {"member": "Cu as an interstitial", "note": "For Cu as an interstitial, in the perfect crystal: its route in any direction passes a form with an atom on another element's site, and such routes weren't sought systematically.", "r²SCAN": -5.67, "PBEsol": -5.49, "RPBE": -5.42}, {"member": "the Ta interstitial", "note": "For the Ta interstitial, at the boundary: in this narrow cell it can travel through its periodic image, by a closed row of displaced atoms or by leaving a part of itself behind, which is no lone defect's route. Such forms, and the hops whose proposed paths do so, were set aside, though one such form lies 0.49 eV lower in r²SCAN, at the relaxations' settings. ", "r²SCAN": -8.01, "PBEsol": -7.73, "RPBE": -7.22}], "agreement": {"margin": 0.05, "all methods": {"on_each_member's_sign": {"agree": 4, "disagree": 0}, "on_each_pair's_order": {"agree": 6, "disagree": 0}}, "PBEsol against r²SCAN": {"on_each_member's_sign": {"agree": 4, "disagree": 0}, "on_each_pair's_order": {"agree": 6, "disagree": 0}, "mean_difference": 0.135, "mean_absolute_difference_as_percent_of_the_mean_size": 2.4, "mean_absolute_difference_in_changes_between_members_as_percent_of_their_mean_size": 6.6}, "RPBE against r²SCAN": {"on_each_member's_sign": {"agree": 4, "disagree": 0}, "on_each_pair's_order": {"agree": 6, "disagree": 0}, "mean_difference": 0.483, "mean_absolute_difference_as_percent_of_the_mean_size": 8.6, "mean_absolute_difference_in_changes_between_members_as_percent_of_their_mean_size": 13.6}}}, {"quantity": "migration barrier in the easiest direction less the perfect crystal's, in eV", "methods_and_checks": ["r²SCAN forms and saddles in the DFT code, from a learned potential's search, with the other methods as single points on those structures, scaled to their own lattices. They're at 0 K, with one defect in a small periodic cell. Each migration barrier counts from the lowest state in its own cell, so a boundary that binds the mover can have a higher one than the crystal and still carry more. A migration barrier leaves out the cost of forming the defect. No antisites were sought. Too few measurements could be compared to pass or fail our migration barriers in conducting compounds. The mean error of r²SCAN was 1.56 eV for 3 loosely measured activation energies of guests in films of TiN (205% of their size, with all of ours too high). Such measurements disagree widely, and a film may have open gaps between its grains."], "members": [{"member": "the N interstitial", "r²SCAN": -0.78, "PBEsol": -0.38, "RPBE": -0.72}, {"member": "O as an interstitial, or on a site beside an interstitial N atom", "r²SCAN": -1.86, "PBEsol": -1.39, "RPBE": -1.63}, {"member": "Cu as an interstitial", "note": "For Cu as an interstitial, in the perfect crystal: its route in any direction passes a form with an atom on another element's site, and such routes weren't sought systematically.", "r²SCAN": -2.02, "PBEsol": -1.86, "RPBE": -1.63}, {"member": "the Ta interstitial", "note": "For the Ta interstitial, at the boundary: in this narrow cell it can travel through its periodic image, by a closed row of displaced atoms or by leaving a part of itself behind, which is no lone defect's route. Such forms, and the hops whose proposed paths do so, were set aside, though one such form lies 0.49 eV lower in r²SCAN, at the relaxations' settings. ", "r²SCAN": 1.7, "PBEsol": 1.44, "RPBE": 1.53}], "agreement": {"margin": 0.05, "all methods": {"on_each_member's_sign": {"agree": 4, "disagree": 0}, "on_each_pair's_order": {"agree": 5, "disagree": 0, "too_close_to_tell": 1}}, "PBEsol against r²SCAN": {"on_each_member's_sign": {"agree": 4, "disagree": 0}, "on_each_pair's_order": {"agree": 6, "disagree": 0}, "mean_difference": 0.193, "mean_absolute_difference_as_percent_of_the_mean_size": 20.3, "mean_absolute_difference_in_changes_between_members_as_percent_of_their_mean_size": 19.9}, "RPBE against r²SCAN": {"on_each_member's_sign": {"agree": 4, "disagree": 0}, "on_each_pair's_order": {"agree": 5, "disagree": 0, "too_close_to_tell": 1}, "mean_difference": 0.128, "mean_absolute_difference_as_percent_of_the_mean_size": 13.4, "mean_absolute_difference_in_changes_between_members_as_percent_of_their_mean_size": 15.1}}}, {"quantity": "activation energy of that mover's dilute flux in the easiest direction less the perfect crystal's, in eV (with the segregation energy counted)", "methods_and_checks": [{"for": ["the N interstitial", "Cu as an interstitial", "the Ta interstitial"], "about": "r²SCAN forms and saddles in the DFT code, from a learned potential's search, with the other methods as single points on those structures, scaled to their own lattices. They're at 0 K, with one defect in a small periodic cell. Each migration barrier counts from the lowest state in its own cell, so a boundary that binds the mover can have a higher one than the crystal and still carry more. A migration barrier leaves out the cost of forming the defect. No antisites were sought. Too few measurements could be compared to pass or fail our migration barriers in conducting compounds. The mean error of r²SCAN was 1.56 eV for 3 loosely measured activation energies of guests in films of TiN (205% of their size, with all of ours too high). Such measurements disagree widely, and a film may have open gaps between its grains. The perfect crystal's energy, from which a segregation energy counts, is corrected to a cell of 432 sites, by r²SCAN's change there, in every method. "}, {"for": ["O as an interstitial, or on a site beside an interstitial N atom"], "about": "r²SCAN forms and saddles in the DFT code, from a learned potential's search, with the other methods as single points on those structures, scaled to their own lattices. They're at 0 K, with one defect in a small periodic cell. Each migration barrier counts from the lowest state in its own cell, so a boundary that binds the mover can have a higher one than the crystal and still carry more. A migration barrier leaves out the cost of forming the defect. No antisites were sought. Too few measurements could be compared to pass or fail our migration barriers in conducting compounds. The mean error of r²SCAN was 1.56 eV for 3 loosely measured activation energies of guests in films of TiN (205% of their size, with all of ours too high). Such measurements disagree widely, and a film may have open gaps between its grains."}], "members": [{"member": "the N interstitial", "r²SCAN": -5.97, "PBEsol": -5.54, "RPBE": -5.36}, {"member": "O as an interstitial, or on a site beside an interstitial N atom", "r²SCAN": -5.55, "PBEsol": -5.04, "RPBE": -5.0}, {"member": "Cu as an interstitial", "note": "For Cu as an interstitial, in the perfect crystal: its route in any direction passes a form with an atom on another element's site, and such routes weren't sought systematically.", "r²SCAN": -7.69, "PBEsol": -7.35, "RPBE": -7.05}, {"member": "the Ta interstitial", "note": "For the Ta interstitial, at the boundary: in this narrow cell it can travel through its periodic image, by a closed row of displaced atoms or by leaving a part of itself behind, which is no lone defect's route. Such forms, and the hops whose proposed paths do so, were set aside, though one such form lies 0.49 eV lower in r²SCAN, at the relaxations' settings. ", "r²SCAN": -6.32, "PBEsol": -6.29, "RPBE": -5.69}], "agreement": {"margin": 0.05, "all methods": {"on_each_member's_sign": {"agree": 4, "disagree": 0}, "on_each_pair's_order": {"agree": 6, "disagree": 0}}, "PBEsol against r²SCAN": {"on_each_member's_sign": {"agree": 4, "disagree": 0}, "on_each_pair's_order": {"agree": 6, "disagree": 0}, "mean_difference": 0.328, "mean_absolute_difference_as_percent_of_the_mean_size": 5.1, "mean_absolute_difference_in_changes_between_members_as_percent_of_their_mean_size": 22.6}, "RPBE against r²SCAN": {"on_each_member's_sign": {"agree": 4, "disagree": 0}, "on_each_pair's_order": {"agree": 6, "disagree": 0}, "mean_difference": 0.607, "mean_absolute_difference_as_percent_of_the_mean_size": 9.5, "mean_absolute_difference_in_changes_between_members_as_percent_of_their_mean_size": 4.3}}}]}